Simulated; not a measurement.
{"series": "The Σ5 (210)[001] symmetric tilt boundary in fluorite crystals", "what_changes": "the crystal", "about": "These values are gathered from the members' own records, and the series may have further members that aren't given here. A pair of members is compared in the methods that have both. The methods disagree on it if two put it in opposite orders, each by more than any stated margin, and it's otherwise too close to tell if one is within that margin. Signs are counted likewise. A percentage is null where the mean size is within the margin. Agreement between methods doesn't show that they're right.", "quantities": [{"quantity": "the boundary's energy, in J/m²"}, {"quantity": "the work of separation, in J/m²"}, {"quantity": "the excess volume, in Å³/Å²", "methods_and_checks": ["DFT at 0 K in the DFT code, on the lowest form that a search with potentials found, but for any that was set aside. r²SCAN relaxed it, and PBEsol and RPBE are single points, scaled to their own bulk volumes. The boundary has the crystal's own composition. The parted faces keep the boundary's repeat, with no larger reconstruction, and may keep part of the boundary. A larger repeat or a further search may find a weaker cut. Our energies of conducting compounds' boundaries have no lab check, as we found no usable measurement."], "members": [{"member": "CoSi2", "note": "So one of another composition may be lower. Few or none of the search's random starts led straight to this form, so a lower one may well exist.", "r²SCAN": -0.14}, {"member": "NiSi2", "note": "Few or none of the search's random starts led straight to this form, so a lower one may well exist. ", "r²SCAN": 0.22}]}]}